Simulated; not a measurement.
{"series": "Pairs of an interstitial H with a defect between the sites in wurtzite GaN, at the charge 0", "what_changes": "the partner", "about": "These values are gathered from the members' own records, and the series may have further members that aren't given here. A pair of members is compared in the methods that have both. The methods disagree on it if two put it in opposite orders, each by more than any stated margin, and it's otherwise too close to tell if one is within that margin. Signs are counted likewise. A percentage is null where the mean size is within the margin. Agreement between methods doesn't show that they're right.", "quantities": [{"quantity": "the relaxation volume, in Å³", "methods_and_checks": ["Plane-wave PAW DFT, from supercells' stresses, with each method on its own lattice. Against measurements, and as a share of their mean size, HSE06 missed the volumes of 12 dopants in Si, Ge, GaAs and diamond by 20% on average, the pressure shifts of 16 levels in Si, Ge, GaAs and InP by 19%, and the traceless dipoles of 6 defects in Si and diamond by 26%, with every clear sign right. Most of those levels' shifts are largely the band's own. No other host was checked, and so no oxide or nitride."], "members": [{"member": "an interstitial F", "HSE06": 12.7, "DD-r²SCAN": 12.3, "r²SCAN": 12.7}, {"member": "an interstitial H", "HSE06": 4.9, "DD-r²SCAN": 4.9, "r²SCAN": 5.0}, {"member": "an interstitial N", "HSE06": 13.6, "DD-r²SCAN": 13.4, "r²SCAN": 13.8}], "agreement": {"margin": 0.7, "all methods": {"on_each_member's_sign": {"agree": 3, "disagree": 0}, "on_each_pair's_order": {"agree": 3, "disagree": 0}}, "DD-r²SCAN against HSE06": {"on_each_member's_sign": {"agree": 3, "disagree": 0}, "on_each_pair's_order": {"agree": 3, "disagree": 0}, "mean_difference": -0.2, "mean_absolute_difference_as_percent_of_the_mean_size": 1.9, "mean_absolute_difference_in_changes_between_members_as_percent_of_their_mean_size": 4.6}, "r²SCAN against HSE06": {"on_each_member's_sign": {"agree": 3, "disagree": 0}, "on_each_pair's_order": {"agree": 3, "disagree": 0}, "mean_difference": 0.1, "mean_absolute_difference_as_percent_of_the_mean_size": 1.0, "mean_absolute_difference_in_changes_between_members_as_percent_of_their_mean_size": 2.3}}}]}